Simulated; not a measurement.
{"formula": "Sc4Pd3Ag", "space_group": "P4/mmm", "property": "Bader charges", "method": {"name": "r²SCAN, with Bader's analysis of the density", "program": "our DFT code", "known_error": "In our tests on over 100 crystals, our DFT code's and VASP's mean charges of an element differed by 0.01 e in the median, and by about 0.3 e at most, in perchlorates, where our DFT code's match a calculation with all the electrons."}, "notes": ["Sites are numbered by element in the order of the structure's list, and are given only where an element's atoms differ by 0.05 e or more.", "A Bader charge is not an oxidation state: in a salt it's usually smaller, and in an alloy it also counts how the atoms share the space.", "Our own script averages the atoms' charges, and gives any maximum of the density on a bond between two like atoms of a non-metal or metalloid to those atoms.", "Electrons between the atoms, as in an electride, count as an atom's unless the density has a maximum there."], "values": {"mean_charges_e": {"Sc": 1.59, "Pd": -1.65, "Ag": -1.39}, "charges_of_unlike_sites_e": {"Pd1": -1.62, "Pd2": -1.67}, "mean_basin_volumes_Å3": {"Sc": 11.2, "Pd": 25.3, "Ag": 26.3}}, "structure": {"cell": {"a": 3.331, "c": 13.24}, "sites": [["Sc", "2g", 0, 0, 0.1219], ["Sc", "2g", 0, 0, 0.3657], ["Pd", "1c", 0.5, 0.5, 0], ["Pd", "2h", 0.5, 0.5, 0.2436], ["Ag", "1d", 0.5, 0.5, 0.5]], "relaxed_in": "r²SCAN", "starting_structure": "a guess, made by putting other elements into another crystal's structure, and relaxing or resizing it with learned potentials"}, "ground_state": {"method": "r²SCAN", "program": "our DFT code", "energy_above_hull_meV_per_atom": 0, "magnetic_order": "none"}, "run_times": {"this_property": ["Our DFT code, r²SCAN single point with Bader charges (8 atoms, 676 k-points): 15 s on 4 vCPUs (AMD EPYC)."]}}